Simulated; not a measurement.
{"series": "The size of Sb on a site of Si in crystals with a gap, at the charge 0", "what_changes": "the host", "about": "These values are gathered from the members' own records, and the series may have further members that aren't given here. A pair of members is compared in the methods that have both. The methods disagree on it if two put it in opposite orders, each by more than any stated margin, and it's otherwise too close to tell if one is within that margin. Signs are counted likewise. A percentage is null where the mean size is within the margin. Agreement between methods doesn't show that they're right.", "quantities": [{"quantity": "the relaxation volume, in Å³", "methods_and_checks": ["Plane-wave PAW DFT, from supercells' stresses, with each method on its own lattice. Against measurements, and as a share of their mean size, HSE06 missed the volumes of 12 dopants in Si, Ge, GaAs and diamond by 20% on average, the pressure shifts of 16 levels in Si, Ge, GaAs and InP by 19%, and the traceless dipoles of 6 defects in Si and diamond by 26%, with every clear sign right. Most of those levels' shifts are largely the band's own. No other host was checked, and so no oxide or nitride."], "members": [{"member": "orthorhombic Si2N2O", "HSE06": 11.0, "DD-r²SCAN": 10.6, "r²SCAN": 11.4}, {"member": "α-quartz", "note": "This volume may depend on the supercell."}]}]}